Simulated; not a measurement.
{"series": "Wet etching of Si(OH)₃–CH₃ by H₃O⁺ (hydrolysis)", "what_changes": "the number of explicit waters", "about": "These values are gathered from the members' own records, and the series may have further members that aren't given here. A pair of members is compared in the methods that have both. The methods disagree on it if two put it in opposite orders, each by more than any stated margin, and it's otherwise too close to tell if one is within that margin. Signs are counted likewise. A percentage is null where the mean size is within the margin. Agreement between methods doesn't show that they're right.", "quantities": [{"quantity": "the free-energy barrier at 25 °C, in kJ/mol, as the largest rise from the separate reactants, their complex or an intermediate", "methods_and_checks": ["Each cluster is a free molecule, whose name gives the bond that breaks after a dash, or as atoms 1 and 2 of its SMILES, and one step's rate isn't a film's etch rate. The functionals' values are def2-TZVPD single points by PySCF 2.15.1, in SMD water unless another continuum is named, on B3LYP-D4's structures, which a learned potential proposed, and with B3LYP-D4's vibrations. Any CCSD(T) is Psi4 1.11's DLPNO, with MP2's correction to the basis limit and ωB97M-V's solvation. The separate reactants are the cluster alone, and the etchant with its waters, each at 1 mol/L but for water, which is pure. Every method's barrier is along the path whose top is the lowest found by ωB97M-V, though it may start from a minimum beside that path, and every method's highest free energy is on that same path, which needn't be the lowest by the other methods. These calculations missed their check against measurements. ωB97M-V's barriers are 13 kJ/mol (17%) off on average for molecules in water, and order 49 of 53 clearly different pairs rightly, but its differences are about as far off as the measured ones are large. Against films' etch rates it's 27 kJ/mol (30%) off for Si, Ge and their compounds, and 44 (54%) too low for metals' oxides. It orders only 24 of 35 clear pairs of films rightly, and wrongly makes nitride faster than silica in dilute HF, and Ge slower than Si in H₂O₂.", {"for": ["no further water molecules", "1 further water molecule"], "about": "The continuum alone hydrates a small ion too weakly, so with few waters the separate reactants lie too high, by tens of kJ/mol where there are none, and the levels above them are too low. The barrier can still be much higher, with so little water to carry a proton or hydrate the group that leaves."}, "Water's own path also runs in such a bath, so a barrier above water's doesn't mean that this etchant slows the step.", {"for": ["2 further water molecules", "3 further water molecules", "4 further water molecules", "6 further water molecules"], "about": "H₃O⁺ has to stay beside the bond, and one of its own few waters attacks, so its barrier is probably higher than in a bath. "}], "members": [{"member": "no further water molecules", "note": "Direct. Its record lists a doubt.", "ωB97M-V": 128.9, "PBE0-D3(BJ)": 127.0, "r²SCAN-D4": 118.5, "LC-ωPBE-D3(BJ)": 129.2, "CCSD(T)": 134.1, "ωB97M-V in C-PCM": 127.5}, {"member": "1 further water molecule", "note": "Dissociative.", "ωB97M-V": 159.4, "PBE0-D3(BJ)": 154.0, "r²SCAN-D4": 147.0, "LC-ωPBE-D3(BJ)": 162.0, "CCSD(T)": 164.6, "ωB97M-V in C-PCM": 151.0}, {"member": "2 further water molecules", "note": "Dissociative.", "ωB97M-V": 164.0, "PBE0-D3(BJ)": 156.8, "r²SCAN-D4": 149.5, "LC-ωPBE-D3(BJ)": 165.7, "CCSD(T)": 170.8, "ωB97M-V in C-PCM": 158.8}, {"member": "3 further water molecules", "note": "Dissociative.", "PBE0-D3(BJ)": 168.1, "r²SCAN-D4": 159.2, "LC-ωPBE-D3(BJ)": 179.9, "CCSD(T)": 185.5, "ωB97M-V in C-PCM": 173.4}, {"member": "4 further water molecules", "note": "Dissociative. Its record lists a doubt.", "ωB97M-V": 167.6, "PBE0-D3(BJ)": 159.9, "r²SCAN-D4": 151.4, "LC-ωPBE-D3(BJ)": 169.0, "CCSD(T)": 175.5, "ωB97M-V in C-PCM": 165.4}, {"member": "6 further water molecules", "note": "Dissociative.", "PBE0-D3(BJ)": 168.1, "r²SCAN-D4": 157.2, "LC-ωPBE-D3(BJ)": 181.4, "ωB97M-V in C-PCM": 177.4}]}, {"quantity": "the path's highest free energy above the separate reactants at 25 °C, in kJ/mol", "methods_and_checks": ["Each cluster is a free molecule, whose name gives the bond that breaks after a dash, or as atoms 1 and 2 of its SMILES, and one step's rate isn't a film's etch rate. The functionals' values are def2-TZVPD single points by PySCF 2.15.1, in SMD water unless another continuum is named, on B3LYP-D4's structures, which a learned potential proposed, and with B3LYP-D4's vibrations. Any CCSD(T) is Psi4 1.11's DLPNO, with MP2's correction to the basis limit and ωB97M-V's solvation. The separate reactants are the cluster alone, and the etchant with its waters, each at 1 mol/L but for water, which is pure. Every method's barrier is along the path whose top is the lowest found by ωB97M-V, though it may start from a minimum beside that path, and every method's highest free energy is on that same path, which needn't be the lowest by the other methods. These calculations missed their check against measurements. ωB97M-V's barriers are 13 kJ/mol (17%) off on average for molecules in water, and order 49 of 53 clearly different pairs rightly, but its differences are about as far off as the measured ones are large. Against films' etch rates it's 27 kJ/mol (30%) off for Si, Ge and their compounds, and 44 (54%) too low for metals' oxides. It orders only 24 of 35 clear pairs of films rightly, and wrongly makes nitride faster than silica in dilute HF, and Ge slower than Si in H₂O₂.", {"for": ["no further water molecules", "1 further water molecule"], "about": "The continuum alone hydrates a small ion too weakly, so with few waters the separate reactants lie too high, by tens of kJ/mol where there are none, and the levels above them are too low. The barrier can still be much higher, with so little water to carry a proton or hydrate the group that leaves."}, "Water's own path also runs in such a bath, so a barrier above water's doesn't mean that this etchant slows the step.", {"for": ["2 further water molecules", "3 further water molecules", "4 further water molecules", "6 further water molecules"], "about": "H₃O⁺ has to stay beside the bond, and one of its own few waters attacks, so its barrier is probably higher than in a bath. "}], "members": [{"member": "no further water molecules", "ωB97M-V": 123.2, "PBE0-D3(BJ)": 113.8, "r²SCAN-D4": 106.5, "LC-ωPBE-D3(BJ)": 120.4, "CCSD(T)": 132.0, "ωB97M-V in C-PCM": 108.6}, {"member": "1 further water molecule", "ωB97M-V": 159.4, "PBE0-D3(BJ)": 154.0, "r²SCAN-D4": 147.0, "LC-ωPBE-D3(BJ)": 162.0, "CCSD(T)": 164.6, "ωB97M-V in C-PCM": 151.0}, {"member": "2 further water molecules", "ωB97M-V": 164.0, "PBE0-D3(BJ)": 156.8, "r²SCAN-D4": 149.5, "LC-ωPBE-D3(BJ)": 165.7, "CCSD(T)": 170.8, "ωB97M-V in C-PCM": 158.8}, {"member": "3 further water molecules", "PBE0-D3(BJ)": 168.1, "r²SCAN-D4": 159.2, "LC-ωPBE-D3(BJ)": 179.9, "CCSD(T)": 185.5, "ωB97M-V in C-PCM": 173.4}, {"member": "4 further water molecules", "ωB97M-V": 167.6, "PBE0-D3(BJ)": 159.9, "r²SCAN-D4": 151.4, "LC-ωPBE-D3(BJ)": 169.0, "CCSD(T)": 175.5, "ωB97M-V in C-PCM": 165.4}, {"member": "6 further water molecules", "PBE0-D3(BJ)": 168.1, "r²SCAN-D4": 157.2, "LC-ωPBE-D3(BJ)": 181.4, "ωB97M-V in C-PCM": 177.4}]}]}